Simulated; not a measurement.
{"formula": "Na3IrF6", "space_group": "P2_1/c", "property": "orbital make-up of the electronic states", "method": {"name": "r²SCAN, with Löwdin's projections of the states", "program": "our DFT code", "known_error": "In our tests on 61 crystals, our DFT code and VASP agreed within 0.05 eV on a centre and 1 point on a share nine times in ten, but another choice of orbitals often changes a share by 10 to 60% of itself, and typically moves a centre by 0.1 eV, or by 0.3 for an early metal's d and 0.7 for a metal's p."}, "notes": ["Our DFT code projects the states on free atoms' orbitals, made orthogonal by Löwdin's method, and our own script averages over energy, so counts and shares are approximate.", "A shell's centre is the mean energy of the middle 80% of its filled states, over all its element's atoms, and its marks are the means around their 10% and 90% points. Its count includes its share of the bonds, so a formally empty shell has one too.", "What a shell has below the lowest energy that is counted, as in the 2s bands of N, O and F, is left out, so its count can be short.", "Energies are from the valence-band top, and states are counted down to −12 eV. A shell may have gaps between its marks, so its centre is a mean and needn't be a level. Weight in a distant band can pull a mark far out, and the centre too.", "The shares of the highest filled and the lowest empty state are means over any states that are degenerate with them. Those within 0.3 eV can differ, since a flatter band nearby can outweigh that state.", "The rest of the states lies in shells that aren't named, such as most elements' outer s, or in no orbital, as between the atoms. Most metals' empty p shells aren't projected on, so their neighbours' counts and shares take in part of that weight.", "These states are calculated without spin–orbit coupling, which would split Ir 5d.", "The remaining notes are on the crystal's structure and ground state.", "In our tests on compounds of Rh, Ir, Pd, Pt or Au with oxygen or a halogen, the gap in r²SCAN was typically 30 to 50% narrower than HSE06's, which may itself be too wide.", "With spin–orbit coupling a gap in r²SCAN is usually too narrow, so it needn't be nearer the real one than the gap without."], "values": {"filled_shells": {"Ir 5d": {"electrons_per_atom": 7.0, "centre_eV": -1.79, "lower_mark_eV": -6.6, "upper_mark_eV": 0.0}, "F 2p": {"electrons_per_atom": 5.7, "centre_eV": -4.95, "lower_mark_eV": -6.6, "upper_mark_eV": -3.7}}, "shares_within_0.3_eV_of_the_valence_band_top_percent": {"Ir 5d": 78, "F 2p": 21, "the rest": 1}, "shares_within_0.3_eV_of_the_conduction_band_bottom_percent": {"Ir 5d": 68, "F 2p": 25, "the rest": 7}, "shares_of_the_highest_filled_state_percent": {"Ir 5d": 76, "F 2p": 24}, "shares_of_the_lowest_empty_state_percent": {"Ir 5d": 68, "F 2p": 22, "the rest": 10}}, "structure": {"cell": {"a": 5.51, "b": 5.787, "c": 9.607, "beta": 124.2}, "sites": [["Na", "2a", 0, 0, 0], ["Na", "4e", 0.2221, 0.0655, 0.7434], ["Ir", "2d", 0.5, 0, 0.5], ["F", "4e", 0.1428, 0.1814, 0.4413], ["F", "4e", 0.249, 0.7126, 0.4235], ["F", "4e", 0.3971, 0.0652, 0.2663]], "relaxed_in": "r²SCAN", "starting_structure": "a guess, made by putting other elements into another crystal's structure, and relaxing or resizing it with learned potentials"}, "ground_state": {"method": "r²SCAN", "program": "our DFT code", "energy_above_hull_meV_per_atom": 4, "magnetic_order": "none"}, "run_times": {"this_property": ["Our DFT code, r²SCAN single point with density of states (20 atoms, 100 k-points, 700-point k-mesh for the density of states): 77 s on 16 vCPUs (Intel Xeon)."]}}